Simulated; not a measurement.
{"material": "Fd-3m C(111) on Fm-3m LaP(100)", "family": "junctions of semiconductors and insulators", "design": {"substrate": "LaP", "film": "C", "fit": 1}, "method": "One abrupt interface between two stoichiometric slabs in vacuum, at 0 K, with the film strained to the substrate. Indices are on the axes of each space group's standard setting. Each crystal was relaxed beforehand in r²SCAN+rVV10 in VASP. The learned potential PET-MAD ranked its faces and endings, and with D3 chose the arrangement, and but for magnetic metals and some other magnets set the film's thinning and inner displacements and each slab's far face, which DFT holds as they are. r²SCAN+rVV10 in our DFT code (PAW, 480 eV, dipole correction) relaxed up to 6 Å on each side of the interface, and the same atoms of each slab alone, for up to three pairs of endings. The values are those of the pair with the highest work of separation less the cost of its two cuts, which is the potential's less what the bare slabs gain in DFT. A bare slab of diamond, Si, Ge or SiC is then run again, as a single point, from parallel spins on its atoms that lack a fourth neighbour. If that lowers it by over 0.02 J/m², the joined cell is run from the same start. A cell that spin lowers by over 0.005 J/m², and leaves with a force of over 0.3 eV/Å, is relaxed again with it, and each cell's lowest state counts. That is done for the first pair of endings, and for any other that trails it by less than the first's bare slabs gain plus 0.15 J/m², and their ranking then counts each joined cell's gain too. Band edges are those of the unstrained bulk crystals in HSE06, plus any spin–orbit shift, lined up by the atoms' potentials in each slab's middle, and followed to the interface along any field there. The spin–orbit shifts of LaP are HSE06's own, on that build. They're how far the whole zone's edges move, against the mean potential, when the coupling is turned on.", "check_against_measurements": {"summary": "The valence offsets were compared with published measurements on 103 pairs, whatever face was measured, and the conduction offsets on 40, many of them derived from measured gaps. They were 0.91 and 0.93 eV off (root mean square). Half of the valence offsets were within 0.38 eV, but 19 missed by over 1 eV, and the worst by 3.9 eV. Sorted afterwards, those with a face that is said to be made neutral by a partly filled plane, or with a warning of a field, did no better than predicting no change, and those with a gap of over 6 eV were about 1.2 eV off. The work and the dipole are unchecked. About a fifth of the library was added after this comparison: most of its magnets, ordered alloys and semimetals, every crystal of over 24 atoms, and those with Pr, Nd or a noble gas.", "properties": {"valence offset": {"bar": "missed, with a mean error in a change of 0.92 eV, against a bar of 0.35 and 1.76 for predicting no change", "least_change_taken_as_resolved": "0.95 eV"}, "conduction offset": {"bar": "missed, with a mean error in a change of 0.70 eV, against a bar of 0.35 and 1.42 for predicting no change", "least_change_taken_as_resolved": "0.95 eV"}}}, "known_limit": "Our DFT code often warns that a k-mesh, which is shifted off Γ, lacks the crystal's symmetry. For 107 bulk crystals with that warning, the HSE06 gaps were within 0.1 eV of VASP's. Its effect on the slabs is untested.", "warnings": ["Nothing tests how far the two crystals would react in time, or whether this interface could be grown. Other faces, endings or oxygen contents can give very different values."], "caution": "Some of these results are doubtful; see the notes after them.", "substrate": {"formula": "LaP", "space_group": "Fm-3m", "lattice_lengths_A": [6.05, 6.05, 6.05], "face": "(100)", "cells_in_the_ending": 1, "outer_planes_before_relaxing": "LaP, LaP at 3.0 Å", "on_the_relaxed_bare_face": "each element's outermost atom lies at a depth of 0.0 Å for P and 0.0 Å for La", "hse06_gap_eV": 0.07, "r2scan_rvv10_gap_without_spin_orbit_coupling_eV": 0.05, "spin_orbit_coupling_included": true, "bare_ionisation_energy_eV": 3.97, "bare_electron_affinity_eV": 3.9}, "film": {"formula": "C", "space_group": "Fd-3m", "lattice_lengths_A": [3.559, 3.559, 3.559], "face": "(111)", "cells_in_the_ending": 1, "outer_planes_before_relaxing": "C, C at 0.5 Å, C at 2.1 Å, C at 2.6 Å", "note": "The lattice lengths are the unstrained crystal's, and the bare levels the strained film's.", "hse06_gap_eV": 5.3, "r2scan_rvv10_gap_without_spin_orbit_coupling_eV": 4.34, "spin_orbit_coupling_included": false, "bare_ionisation_energy_eV": null, "bare_electron_affinity_eV": null}, "fit": "10 cells of C(111) on 3 of LaP(100), with [1-21] along [011], in 54.9 Å² and 198 atoms; the film is strained by +2.0% and −1.8% in the plane and +0.1% along its normal", "values": {"valence_offset_eV": null, "conduction_offset_eV": null, "work_of_separation_J_per_m2": null, "shortest_distance_across_A": 1.95, "interface_dipole_eV": null, "alignment": null}, "standard_errors": {}, "definitions": {"valence_offset_eV": "The film's valence edge less the substrate's.", "conduction_offset_eV": "The film's conduction edge less the substrate's.", "work_of_separation_J_per_m2": "The energy to part the interface into two relaxed slabs, with the film still strained.", "shortest_distance_across_A": "The shortest distance between an atom of the substrate and one of the film.", "interface_dipole_eV": "How far joining raises the film's levels against the substrate's, from where a common vacuum level puts them."}, "search": ["LaP ends, before relaxing and in one cell of its face, in LaP, LaP at 3.0 Å", "C ends, before relaxing and in one cell of its face, in C, C at 0.5 Å, C at 2.1 Å, C at 2.6 Å", "the far face of C, away from the interface, is capped with hydrogen, which the count of atoms includes"], "other_endings": [], "bonding": "shortest distance across 1.95 Å (C–P, the film's atom first); contacts within 1.17 times their covalent radii and 0.7 Å of both atoms' shortest: C–P 5.5 per nm² at 1.95–2.04 Å, C–La 25.5 per nm² at 2.44–3.10 Å", "structure": {"cell_A": [[4.278, 0.0, 0.0], [0.0, 12.833, 0.0], [0.0, 0.0, 50.4]], "symbols": "La P La P La P La P La P La P La P La P La P La P La P La P La P La P La P La P La P La P La P La P La P La P La P La P C C C C C C C C C C C C C C H C C C C C C C C C C C C C C H C C C C C C C C C C C C C C H C C C C C C C C C C C C C C H C C C C C C C C C C C C C C H C C C C C C C C C C C C C C H C C C C C C C C C C C C C C H C C C C C C C C C C C C C C H C C C C C C C C C C C C C C H C C C C C C C C C C C C C C H", "substrate_atoms": 48, "positions_from_the_learned_potential_A": [[2.14, 2.15, 6.73], [4.28, 0.01, 6.68], [0.0, 0.01, 9.67], [2.13, 2.14, 9.64], [2.14, 2.14, 12.65], [0.0, 0.0, 12.65], [0.0, 0.0, 15.68], [2.14, 2.14, 15.68], [2.14, 2.14, 18.7], [0.0, 0.0, 18.7], [0.0, 0.0, 21.73], [2.14, 2.14, 21.73], [2.14, 2.13, 24.83], [4.27, 12.81, 24.69], [0.04, 12.63, 27.75], [2.14, 2.18, 27.83], [2.14, 6.43, 6.73], [4.28, 4.29, 6.68], [0.0, 4.29, 9.67], [2.13, 6.42, 9.64], [2.14, 6.42, 12.65], [0.0, 4.28, 12.65], [0.0, 4.28, 15.68], [2.14, 6.42, 15.68], [2.14, 6.42, 18.7], [0.0, 4.28, 18.7], [0.0, 4.28, 21.73], [2.14, 6.42, 21.73], [2.15, 6.41, 24.65], [4.27, 4.29, 24.67], [0.04, 4.47, 27.69], [2.22, 6.57, 27.8], [2.14, 10.71, 6.73], [4.28, 8.56, 6.68], [0.0, 8.56, 9.67], [2.13, 10.7, 9.64], [2.14, 10.69, 12.65], [4.28, 8.56, 12.65], [4.28, 8.56, 15.68], [2.14, 10.69, 15.68], [2.14, 10.69, 18.7], [4.28, 8.56, 18.7], [4.28, 8.56, 21.73], [2.14, 10.69, 21.73], [2.15, 10.68, 24.71], [4.26, 8.56, 24.58], [0.16, 8.41, 27.46], [2.2, 10.4, 27.79], [3.5, 12.49, 42.62], [4.21, 11.21, 42.14], [4.2, 11.21, 40.6], [2.77, 11.21, 40.09], [2.77, 11.21, 38.55], [3.48, 12.49, 38.03], [3.48, 12.49, 36.49], [4.19, 11.21, 35.98], [4.19, 11.21, 34.43], [2.77, 11.21, 33.92], [2.76, 11.21, 32.39], [3.47, 12.5, 31.89], [3.45, 12.5, 30.3], [4.17, 11.21, 29.86], [3.51, 12.49, 43.72], [3.5, 2.23, 42.62], [4.21, 0.94, 42.14], [4.2, 0.94, 40.6], [2.77, 0.94, 40.09], [2.77, 0.94, 38.55], [3.48, 2.23, 38.03], [3.48, 2.23, 36.49], [4.19, 0.94, 35.98], [4.19, 0.94, 34.43], [2.77, 0.94, 33.92], [2.76, 0.94, 32.39], [3.45, 2.22, 31.88], [3.46, 2.22, 30.33], [4.16, 0.96, 29.89], [3.51, 2.23, 43.72], [1.36, 0.94, 42.62], [2.07, 12.49, 42.14], [2.06, 12.49, 40.6], [0.63, 12.49, 40.09], [0.63, 12.49, 38.55], [1.34, 0.94, 38.03], [1.34, 0.94, 36.49], [2.05, 12.49, 35.98], [2.05, 12.49, 34.43], [0.63, 12.49, 33.92], [0.62, 12.5, 32.37], [1.33, 0.95, 31.88], [1.32, 0.93, 30.29], [2.03, 12.51, 29.84], [1.37, 0.94, 43.72], [3.5, 4.79, 42.62], [4.21, 3.51, 42.14], [4.2, 3.51, 40.6], [2.77, 3.51, 40.09], [2.77, 3.51, 38.55], [3.48, 4.79, 38.03], [3.48, 4.79, 36.49], [4.19, 3.51, 35.98], [4.19, 3.51, 34.43], [2.77, 3.51, 33.92], [2.75, 3.51, 32.39], [3.47, 4.8, 31.89], [3.46, 4.78, 30.29], [4.16, 3.48, 29.88], [3.51, 4.79, 43.72], [1.36, 3.51, 42.62], [2.07, 2.23, 42.14], [2.06, 2.23, 40.6], [0.63, 2.23, 40.09], [0.63, 2.23, 38.55], [1.34, 3.51, 38.03], [1.34, 3.51, 36.49], [2.05, 2.23, 35.98], [2.05, 2.23, 34.43], [0.63, 2.23, 33.92], [0.62, 2.22, 32.37], [1.34, 3.51, 31.88], [1.32, 3.5, 30.28], [2.04, 2.21, 29.78], [1.37, 3.51, 43.72], [3.5, 7.36, 42.62], [4.21, 6.08, 42.14], [4.2, 6.08, 40.6], [2.77, 6.08, 40.09], [2.77, 6.08, 38.55], [3.48, 7.36, 38.03], [3.48, 7.36, 36.49], [4.19, 6.08, 35.98], [4.19, 6.08, 34.43], [2.77, 6.08, 33.92], [2.76, 6.08, 32.38], [3.46, 7.36, 31.87], [3.48, 7.35, 30.28], [4.18, 6.07, 29.84], [3.51, 7.36, 43.72], [1.36, 6.08, 42.62], [2.07, 4.79, 42.14], [2.06, 4.79, 40.6], [0.63, 4.79, 40.09], [0.63, 4.79, 38.55], [1.34, 6.08, 38.03], [1.34, 6.08, 36.49], [2.05, 4.79, 35.98], [2.05, 4.79, 34.43], [0.63, 4.79, 33.92], [0.62, 4.79, 32.37], [1.34, 6.08, 31.87], [1.32, 6.06, 30.31], [2.03, 4.79, 29.86], [1.37, 6.08, 43.72], [3.5, 9.93, 42.62], [4.21, 8.64, 42.14], [4.2, 8.64, 40.6], [2.77, 8.64, 40.09], [2.77, 8.64, 38.55], [3.48, 9.93, 38.03], [3.48, 9.93, 36.49], [4.19, 8.64, 35.98], [4.19, 8.64, 34.43], [2.77, 8.64, 33.92], [2.76, 8.64, 32.38], [3.46, 9.93, 31.87], [3.47, 9.94, 30.3], [4.14, 8.66, 29.87], [3.51, 9.93, 43.72], [1.36, 8.64, 42.62], [2.07, 7.36, 42.14], [2.06, 7.36, 40.6], [0.63, 7.36, 40.09], [0.63, 7.36, 38.55], [1.34, 8.64, 38.03], [1.34, 8.64, 36.49], [2.05, 7.36, 35.98], [2.05, 7.36, 34.43], [0.63, 7.36, 33.92], [0.62, 7.36, 32.37], [1.35, 8.64, 31.84], [1.31, 8.65, 30.2], [2.04, 7.3, 29.75], [1.37, 8.64, 43.72], [1.36, 11.21, 42.62], [2.07, 9.93, 42.14], [2.06, 9.93, 40.6], [0.63, 9.93, 40.09], [0.63, 9.93, 38.55], [1.34, 11.21, 38.03], [1.34, 11.21, 36.49], [2.05, 9.93, 35.98], [2.05, 9.93, 34.43], [0.63, 9.93, 33.92], [0.62, 9.93, 32.36], [1.33, 11.21, 31.87], [1.32, 11.24, 30.3], [2.04, 9.98, 29.75], [1.37, 11.21, 43.72]], "relaxed_positions_A": [[2.14, 2.15, 6.73], [4.28, 0.01, 6.68], [0.0, 0.01, 9.67], [2.13, 2.14, 9.64], [2.14, 2.14, 12.65], [0.0, 0.0, 12.65], [0.0, 0.0, 15.68], [2.14, 2.14, 15.68], [2.14, 2.14, 18.7], [0.0, 0.0, 18.7], [0.0, 0.0, 21.73], [2.14, 2.14, 21.73], [2.13, 2.15, 24.87], [4.27, 12.83, 24.75], [-0.05, 12.68, 27.79], [2.11, 2.17, 27.89], [2.14, 6.43, 6.73], [4.28, 4.29, 6.68], [0.0, 4.29, 9.67], [2.13, 6.42, 9.64], [2.14, 6.42, 12.65], [0.0, 4.28, 12.65], [0.0, 4.28, 15.68], [2.14, 6.42, 15.68], [2.14, 6.42, 18.7], [0.0, 4.28, 18.7], [0.0, 4.28, 21.73], [2.14, 6.42, 21.73], [2.14, 6.42, 24.71], [4.27, 4.3, 24.75], [-0.04, 4.48, 27.79], [2.21, 6.69, 27.86], [2.14, 10.71, 6.73], [4.28, 8.56, 6.68], [0.0, 8.56, 9.67], [2.13, 10.7, 9.64], [2.14, 10.69, 12.65], [4.28, 8.56, 12.65], [4.28, 8.56, 15.68], [2.14, 10.69, 15.68], [2.14, 10.69, 18.7], [4.28, 8.56, 18.7], [4.28, 8.56, 21.73], [2.14, 10.69, 21.73], [2.14, 10.72, 24.71], [4.21, 8.57, 24.6], [0.16, 8.58, 27.46], [2.2, 10.48, 27.86], [3.52, 12.44, 42.69], [4.23, 11.15, 42.21], [4.22, 11.15, 40.67], [2.79, 11.15, 40.15], [2.78, 11.15, 38.62], [3.5, 12.44, 38.1], [3.5, 12.44, 36.56], [4.21, 11.15, 36.05], [4.21, 11.15, 34.5], [2.78, 11.15, 33.99], [2.78, 11.15, 32.44], [3.48, 12.44, 31.97], [3.46, 12.45, 30.34], [4.17, 11.16, 29.96], [3.52, 12.44, 43.79], [3.52, 2.17, 42.69], [4.23, 0.89, 42.21], [4.22, 0.89, 40.67], [2.79, 0.89, 40.15], [2.78, 0.89, 38.62], [3.5, 2.17, 38.1], [3.5, 2.17, 36.56], [4.21, 0.89, 36.05], [4.21, 0.89, 34.5], [2.78, 0.89, 33.99], [2.77, 0.89, 32.45], [3.48, 2.17, 31.95], [3.46, 2.17, 30.38], [4.18, 0.91, 29.99], [3.52, 2.17, 43.79], [1.38, 0.89, 42.69], [2.09, 12.44, 42.21], [2.08, 12.44, 40.67], [0.65, 12.44, 40.15], [0.65, 12.44, 38.62], [1.36, 0.89, 38.1], [1.36, 0.89, 36.56], [2.07, 12.44, 36.05], [2.07, 12.44, 34.5], [0.64, 12.44, 33.99], [0.64, 12.43, 32.44], [1.35, 0.89, 31.95], [1.33, 0.89, 30.36], [2.03, 12.45, 29.92], [1.38, 0.89, 43.79], [3.52, 4.74, 42.69], [4.23, 3.45, 42.21], [4.22, 3.45, 40.67], [2.79, 3.45, 40.15], [2.78, 3.45, 38.62], [3.5, 4.74, 38.1], [3.5, 4.74, 36.56], [4.21, 3.45, 36.05], [4.21, 3.45, 34.5], [2.78, 3.45, 33.99], [2.78, 3.45, 32.45], [3.49, 4.73, 31.96], [3.46, 4.73, 30.34], [4.17, 3.43, 29.99], [3.52, 4.74, 43.79], [1.38, 3.45, 42.69], [2.09, 2.17, 42.21], [2.08, 2.17, 40.67], [0.65, 2.17, 40.15], [0.65, 2.17, 38.62], [1.36, 3.45, 38.1], [1.36, 3.45, 36.56], [2.07, 2.17, 36.05], [2.07, 2.17, 34.5], [0.64, 2.17, 33.99], [0.64, 2.17, 32.45], [1.35, 3.44, 31.95], [1.33, 3.45, 30.36], [2.04, 2.17, 29.84], [1.38, 3.45, 43.79], [3.52, 7.3, 42.69], [4.23, 6.02, 42.21], [4.22, 6.02, 40.67], [2.79, 6.02, 40.15], [2.78, 6.02, 38.62], [3.5, 7.3, 38.1], [3.5, 7.3, 36.56], [4.21, 6.02, 36.05], [4.21, 6.02, 34.5], [2.78, 6.02, 33.99], [2.78, 6.02, 32.44], [3.47, 7.3, 31.93], [3.46, 7.3, 30.34], [4.17, 6.01, 29.96], [3.52, 7.3, 43.79], [1.38, 6.02, 42.69], [2.09, 4.74, 42.21], [2.08, 4.74, 40.67], [0.65, 4.74, 40.15], [0.65, 4.74, 38.62], [1.36, 6.02, 38.1], [1.36, 6.02, 36.56], [2.07, 4.74, 36.05], [2.07, 4.74, 34.5], [0.64, 4.74, 33.99], [0.65, 4.73, 32.44], [1.35, 6.02, 31.94], [1.32, 5.99, 30.36], [2.03, 4.72, 29.92], [1.38, 6.02, 43.79], [3.52, 9.87, 42.69], [4.23, 8.59, 42.21], [4.22, 8.59, 40.67], [2.79, 8.59, 40.15], [2.78, 8.59, 38.62], [3.5, 9.87, 38.1], [3.5, 9.87, 36.56], [4.21, 8.59, 36.05], [4.21, 8.59, 34.5], [2.78, 8.59, 33.99], [2.77, 8.58, 32.44], [3.48, 9.87, 31.93], [3.46, 9.87, 30.35], [4.14, 8.59, 29.9], [3.52, 9.87, 43.79], [1.38, 8.59, 42.69], [2.09, 7.3, 42.21], [2.08, 7.3, 40.67], [0.65, 7.3, 40.15], [0.65, 7.3, 38.62], [1.36, 8.59, 38.1], [1.36, 8.59, 36.56], [2.07, 7.3, 36.05], [2.07, 7.3, 34.5], [0.64, 7.3, 33.99], [0.64, 7.3, 32.43], [1.36, 8.58, 31.9], [1.31, 8.59, 30.28], [2.04, 7.25, 29.81], [1.38, 8.59, 43.79], [1.38, 11.15, 42.69], [2.09, 9.87, 42.21], [2.08, 9.87, 40.67], [0.65, 9.87, 40.15], [0.65, 9.87, 38.62], [1.36, 11.15, 38.1], [1.36, 11.15, 36.56], [2.07, 9.87, 36.05], [2.07, 9.87, 34.5], [0.64, 9.87, 33.99], [0.64, 9.87, 32.43], [1.35, 11.15, 31.94], [1.32, 11.18, 30.36], [2.04, 9.92, 29.81], [1.38, 11.15, 43.79]], "largest_force_eV_per_A": 0.199}, "spins_of_the_dangling_bonds": ["from a start with parallel spins, and in our DFT code's spheres, the 10 atoms with dangling bonds on C's joining face keep 0.36 µB when it's bare, and next to none in the joined cell", "spin on the dangling bonds of its joining face lowers C's bare slab by 1.24 J/m², once it's relaxed again", "starting the dangling bonds with spin lowers the joined cell by next to nothing"], "notes_on_the_results": {"warnings": ["r²SCAN all but closes LaP's gap, so its edges are less sure.", "Alone, the slab of C has states deep in its gap, as a face that isn't fully reconstructed does. Its bare levels, the dipole and the work may therefore be far from a real surface's, and so may the line-up where the crystals hardly bond.", "The dangling bonds' spins were started only in the collinear ways that the method names, on structures that were found without them. r²SCAN often favours magnetism too much, and the real face may have none.", "The comparison with measurements had no search of the whole zone, and took every spin–orbit shift from r²SCAN, so it doesn't test how the edges of LaP are found here."], "why_null": "Values of bare_ionisation_energy_eV, bare_electron_affinity_eV, valence_offset_eV, conduction_offset_eV, work_of_separation_J_per_m2, interface_dipole_eV and alignment that aren't known to be sound are left out."}, "run_times": ["structure search with the learned potential PET-MAD and D3 (198 atoms): 858 s on 16 vCPUs (AMD EPYC).", "r²SCAN+rVV10 potentials and edges of a bulk crystal in our DFT code, 2 runs (2 atoms): 5 to 7 s each on 16 vCPUs (AMD EPYC).", "HSE06 band edges of a bulk crystal in our DFT code, 2 runs (2 atoms): 4 to 6 s each on 16 vCPUs (AMD EPYC).", "r²SCAN+rVV10 relaxation of a slab in our DFT code, 5 runs (48 to 198 atoms): 30 to 1,015 s each on 16 vCPUs (AMD EPYC, Intel Xeon).", "r²SCAN+rVV10 single point of a slab in our DFT code, 3 runs (48 to 198 atoms): 27 to 150 s each on 16 vCPUs (AMD EPYC, Intel Xeon).", "r²SCAN+rVV10 single point of a slab, from further starts of its spins, in our DFT code, 3 runs (150 to 198 atoms): 70 to 329 s each on 16 vCPUs (AMD EPYC).", "r²SCAN+rVV10 relaxation of a slab, from further starts of its spins, in our DFT code, 2 runs (150 atoms): 513 to 621 s each on 16 vCPUs (AMD EPYC, Intel Xeon).", "HSE06 band edges of LaP, at listed points and over the zone, in our DFT code (2 atoms): 10 s on 16 vCPUs (AMD EPYC).", "HSE06 band edges of LaP over the zone, without and with spin–orbit coupling, each started from r²SCAN, in our DFT code (2 atoms): 48 s on 16 vCPUs (Intel Xeon).", "HSE06 band edges of C, at listed points and over the zone, in our DFT code (2 atoms): 6 s on 16 vCPUs (AMD EPYC)."]}